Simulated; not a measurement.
{"formula": "AgPtO3", "space_group": "Fd-3m", "property": "plasma frequency and Fermi velocity", "method": {"name": "r²SCAN", "program": "The DFT code and BoltzTraP2 26.3.1", "known_error": "In our tests on 28 metals, its plasma frequencies missed the measured ones by 13% in the median and were mostly too high, most of all in the magnets Fe and FeSn, at 1.7 and 2.6 times the measured."}, "notes": ["BoltzTraP2 interpolated the bands from 220 irreducible k-points. The sums over the Fermi surface are at 300 K, without spin–orbit coupling. The plasma frequency is Drude's, unscreened. All electrons are taken to have one mean free path λ, which isn't calculated. Correlations that make electrons heavier are left out.", "These are the figures of the magnetic order that is given, and can change much with that order.", "The remaining notes are on the crystal's structure and ground state.", "Without a U, r²SCAN can turn an insulating oxide or halide with moments into a metal.", "r²SCAN can give a metal moments that are too large, or that the real one lacks, and can choose the wrong order."], "caution": "The crystal's structure or ground state is in some doubt; see the notes after the results.", "structure": {"origin_choice": 2, "cell": {"a": 10.036}, "sites": [["Ag", "16c", 0, 0, 0], ["Pt", "16d", 0.5, 0.5, 0.5], ["O", "48f", 0.4136, 0.125, 0.125]], "relaxed_in": "r²SCAN", "starting_structure": "a guess, made by putting other elements into another crystal's structure, and relaxing or resizing it with learned potentials"}, "values": {"plasma_frequency_eV": 1.52, "rms_fermi_velocity_1e5_m_per_s": 1.38, "resistivity_times_mean_free_path_1e-16_ohm_m2": 34.9, "spin_polarisation_of_current_percent": -100}, "ground_state": {"method": "r²SCAN", "program": "dft", "energy_above_hull_meV_per_atom": 36, "magnetic_order": "ferromagnetic"}, "notes_on_the_results": {"notes": ["The mean plasma frequency is 0.07 eV for the majority spin and 1.52 eV for the minority spin, which add in squares. In these sums the two spins have 0.00 and 0.59 states per eV and atom. With one relaxation time, the current's spin polarisation is 100%, in favour of the minority spin.", "The remaining notes are on the crystal's structure and ground state.", "The crystal lies 36 meV per atom above another structure of this formula, one from our own calculations in space group Cmmm.", "The Ag and Pt ions lie on a symmetry axis and, by a rough count from the net moment, may have their d level partly filled, and no run started from a Jahn–Teller distortion that alternates from ion to ion. So r²SCAN could have missed a gap that needs such a distortion, or an order of the orbitals or charges."]}, "run_times": {"this_property": ["r²SCAN single point with band energies, 7 runs (20 atoms, 8×8×8 k-mesh, spin-polarised): from 13 s (bands at 20 k-points) to 62 s (bands at 320 k-points) on 16 vCPUs (AMD EPYC), summing to 4.4 min.", "BoltzTraP2, band interpolation and Boltzmann transport, 4 runs (20 atoms, 16 bands): from 6 s (20 irreducible k-points) to 8 s (220 irreducible k-points) on 4 vCPUs (AMD EPYC), summing to 27 s.", "Together these used 72 vCPU-minutes."]}}